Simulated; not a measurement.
{"formula": "Ba3Au4Al4", "space_group": "Cmcm", "property": "Bader charges", "method": {"name": "r²SCAN, with Bader's analysis of the density", "program": "our DFT code", "known_error": "In our tests on over 100 crystals, our DFT code's and VASP's mean charges of an element differed by 0.01 e in the median, and by about 0.3 e at most, in perchlorates, where our DFT code's match a calculation with all the electrons."}, "notes": ["Sites are numbered by element in the order of the structure's list, and are given only where an element's atoms differ by 0.05 e or more.", "A Bader charge is not an oxidation state: in a salt it's usually smaller, and in an alloy it also counts how the atoms share the space.", "Our own script averages the atoms' charges, and gives any maximum of the density on a bond between two like atoms of a non-metal or metalloid to those atoms.", "Electrons between the atoms, as in an electride, count as an atom's unless the density has a maximum there.", "The values leave out spin–orbit coupling."], "structure": {"cell": {"a": 10.886, "b": 8.33, "c": 12.367}, "sites": [["Ba", "4c", 0, 0.0202, 0.25], ["Ba", "8e", 0.2166, 0, 0], ["Au", "8f", 0, 0.326, 0.0737], ["Au", "8g", 0.1921, 0.6938, 0.25], ["Al", "8f", 0, 0.3638, 0.6293], ["Al", "8g", 0.1341, 0.3905, 0.25]], "relaxed_in": "r²SCAN", "starting_structure": "a guess, made by putting other elements into another crystal's structure, and relaxing or resizing it with learned potentials"}, "values": {"mean_charges_e": {"Ba": 1.25, "Au": -2.45, "Al": 1.51}, "charges_of_unlike_sites_e": {"Ba1": 1.19, "Ba2": 1.28, "Au1": -2.32, "Au2": -2.58, "Al1": 1.48, "Al2": 1.53}, "mean_basin_volumes_Å3": {"Ba": 28.7, "Au": 38.2, "Al": 10.4}}, "ground_state": {"method": "r²SCAN", "program": "our DFT code", "energy_above_hull_meV_per_atom": 8, "magnetic_order": "none"}, "run_times": {"this_property": ["Our DFT code, r²SCAN single point with Bader charges (22 atoms, 180 k-points): 36 s on 16 vCPUs (Intel Xeon)."]}}